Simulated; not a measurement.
{"material": "I4/mmm TiH₂(101) on Pbam PbZrO₃(100)", "family": "metals on semiconductors and insulators", "design": {"substrate": "PbZrO3", "film": "TiH2", "fit": 1}, "method": "One abrupt interface between two stoichiometric slabs in vacuum, at 0 K, with the film strained to the substrate. Indices are on the axes of each space group's standard setting. Each crystal was relaxed beforehand in r²SCAN+rVV10 in VASP. The learned potential PET-MAD ranked its faces and endings, and with D3 chose the arrangement, and but for magnetic metals and some other magnets set the film's thinning and inner displacements and each slab's far face, which DFT holds as they are. r²SCAN+rVV10 in our DFT code (PAW, 480 eV, dipole correction) relaxed up to 6 Å on each side of the interface, and the same atoms of each slab alone, for up to three pairs of endings. The values are those of the pair with the highest work of separation less the cost of its two cuts, which is the potential's less what the bare slabs gain in DFT. Band edges are those of the unstrained bulk crystals in HSE06, plus any spin–orbit shift from r²SCAN in VASP, lined up by the atoms' potentials in each slab's middle, and followed to the interface along any field there.", "check_against_measurements": {"summary": "The barriers were compared with published measurements on 249 pairs, whatever face was measured and with a pair's two barriers related by its measured gap, and were 0.45 eV off for electrons and 0.53 for holes (root mean square), with the largest misses on wide gaps. Their differences between two substrates under one metal beat predicting none, though for electrons only narrowly without the gaps of over 5 eV, but those between two metals on one substrate didn't: they were 0.44 eV off against 0.38, though 70% of those measured at 0.2 eV or more had the right sign. The works were compared with those of 62 pairs, mostly from liquid drops on ceramics or glass and then raised by 28% (the median by which the solid metals' calculated surface energies exceed their liquids' measured surface tensions), and were 0.76 J/m² too high on average, most of all on nitrides, SiC and diamond, and their differences were worse than predicting none (1.04 against 0.54 J/m²). The dipole is unchecked. Where two metals' barriers were calculated to differ by 0.65 eV or more, the measured difference was typically a third of that, so a ranking of metals is the calculation's, and may not hold in real contacts. The 25 electron barriers that were calculated at 0.6 eV or less, with 1.5 eV or more for holes, were 0.5 eV too low on average. About a fifth of the library was added after this comparison: most of its magnets, ordered alloys and semimetals, every crystal of over 24 atoms, and those with Pr, Nd or a noble gas. Eleven electron barriers with those metals, seven of them Cr's, were then 0.77 eV off, or 0.43 without Cr on BN, which was 2.2 eV too low. Three more were stopped unfinished.", "properties": {"electron barrier": {"bar": "missed, with an error in a change of substrate of 0.63 eV, against a bar of 0.40 and 1.31 for predicting no change", "least_change_taken_as_resolved": "0.65 eV"}, "hole barrier": {"bar": "missed, with an error in a change of substrate of 0.80 eV, against a bar of 0.40 and 1.71 for predicting no change", "least_change_taken_as_resolved": "0.8 eV"}}, "failed": {"a barrier's change between two metals on one substrate": "an error of 0.44 eV, against a bar of 0.40 and 0.38 for predicting no change", "work of separation": "an error in a change of 1.04 J/m², against a bar of 0.45 and 0.54 for predicting no change"}}, "known_limit": "Against measurements of liquid metals on crystals with a gap, this method's works of separation did worse than predicting no change. They are those of ideal, clean faces, and can be many times the measured ones, above all on diamond, SiC and nitrides.", "warnings": ["Only those faces of PbZrO₃ that have small cells were tried, so it may have one of lower energy.", "Nothing tests how far the two crystals would react in time, or whether this interface could be grown. Other faces, endings or oxygen contents can give very different values."], "caution": "Some of these results are doubtful; see the notes after them.", "substrate": {"formula": "PbZrO3", "space_group": "Pbam", "lattice_lengths_A": [5.88, 11.804, 8.193], "face": "(100)", "cells_in_the_ending": 1, "outer_planes_before_relaxing": "PbO₂, PbZr₂ at 0.4 Å, O₆ at 1.7 Å, O₂ at 1.9 Å (the cut goes through a plane of Pb₂Zr₄O₂, and leaves it partly filled, with PbZr₂O₂)", "on_the_relaxed_bare_face": "each element's outermost atom lies at a depth of 0.0 Å for O, 0.6 Å for Zr and 0.7 Å for Pb", "hse06_gap_eV": 3.53, "r2scan_rvv10_gap_without_spin_orbit_coupling_eV": 3.12, "spin_orbit_coupling_included": true, "bare_ionisation_energy_eV": 5.54, "bare_electron_affinity_eV": 2.01}, "film": {"formula": "TiH2", "space_group": "I4/mmm", "lattice_lengths_A": [3.194, 3.194, 4.168], "face": "(101)", "cells_in_the_ending": 1, "outer_planes_before_relaxing": "H, Ti at 0.6 Å, H at 1.3 Å, H at 2.5 Å", "on_the_relaxed_bare_face": "each element's outermost atom lies at a depth of 0.0 Å for H and 0.8 Å for Ti", "note": "The lattice lengths are the unstrained crystal's, and the bare levels the strained film's.", "bare_work_function_eV": 3.98}, "fit": "11 cells of TiH₂(101) on 1 of PbZrO₃(100), with [31-3] along [001], in 96.7 Å² and 272 atoms; the film is strained by +4.0% and +0.8% in the plane and −2.8% along its normal", "values": {"electron_barrier_eV": 1.36, "hole_barrier_eV": 2.18, "work_of_separation_J_per_m2": 0.78, "shortest_distance_across_A": 1.95, "interface_dipole_eV": 0.62}, "standard_errors": {"work_of_separation_J_per_m2": 0.01, "electron_barrier_eV": 0.04, "hole_barrier_eV": 0.04, "interface_dipole_eV": 0.01, "shortest_distance_across_A": 0.01}, "definitions": {"electron_barrier_eV": "The substrate's conduction edge less the Fermi level.", "hole_barrier_eV": "The Fermi level less the substrate's valence edge.", "work_of_separation_J_per_m2": "The energy to part the interface into two relaxed slabs, with the film still strained.", "shortest_distance_across_A": "The shortest distance between an atom of the substrate and one of the film.", "interface_dipole_eV": "How far joining raises the film's levels against the substrate's, from where a common vacuum level puts them.", "standard_errors": "Rough allowances for tied endings, a field in a slab, charge in r²SCAN's bands or a semimetal's gap on the k-mesh. They aren't statistical, and leave out the method's own error."}, "search": ["the learned potential PET-MAD, with D3's dispersion, relaxed 32 placings of 2 pairs of endings, and has a work of separation of 0.76 J/m² for this one", "PbZrO₃ ends, before relaxing and in one cell of its face, in PbO₂, PbZr₂ at 0.4 Å, O₆ at 1.7 Å, O₂ at 1.9 Å (the cut goes through a plane of Pb₂Zr₄O₂, and leaves it partly filled, with PbZr₂O₂)", "TiH₂ ends, before relaxing and in one cell of its face, in H, Ti at 0.6 Å, H at 1.3 Å, H at 2.5 Å"], "other_endings": ["in the same DFT with PbZrO₃ ending in O₂, Pb₂Zr₂ at 0.4 Å, O₆ at 1.7 Å, O₂ at 1.9 Å (the cut goes through a plane of Pb₃Zr₄O₃, and leaves it partly filled, with Pb₂Zr₂O), which ranks 0.02 J/m² behind: electron barrier 1.28 eV, hole barrier 2.26 eV, dipole +0.61 eV and work of separation 0.76 J/m², with a bare ionisation energy of 5.64 eV for PbZrO₃ and Ti–O nearest across (its joined cell's furthest atom, of Pb, moved 0.55 Å)", "another pair of endings ties with the first, in this ranking or in the potential's alone, so its values could have come first"], "bonding": "shortest distance across 1.95 Å (Ti–O, the film's atom first); contacts within 1.17 times their covalent radii and 0.7 Å of both atoms' shortest: Ti–O 2.1 per nm² at 1.95–2.02 Å, H–Zr 2.1 per nm² at 2.21–2.35 Å, Ti–Pb 2.1 per nm² at 2.76–3.11 Å", "structure": {"cell_A": [[8.193, 0.0, 0.0], [0.0, 11.804, 0.0], [0.0, 0.0, 44.8]], "symbols": "O Pb O Zr Zr Pb O O O O O O O O O Pb Pb O Zr Zr Zr Zr O Pb Pb O O O O O O O O O O Pb Pb O Zr Zr Zr Zr O Pb Pb O O O O O O O O O O Pb Pb O Zr Zr Zr Zr O Pb Pb O O O O O O O O O O Pb Pb O Zr Zr Zr Zr O Pb Pb O O O O O O O O O O Pb Pb O Zr Zr Zr Zr O Pb Pb O O O O O O O O O O Pb Pb O Zr Zr Zr Zr O Pb Pb O O O O O O O O O Pb Zr Zr O Pb O H Ti H H Ti H H Ti H H Ti H H Ti H H Ti H H Ti H H Ti H H Ti H H Ti H H Ti H H Ti H H Ti H H Ti H H Ti H H Ti H H Ti H H Ti H H Ti H H Ti H H Ti H H Ti H H Ti H H Ti H H Ti H H Ti H H Ti H H Ti H H Ti H H Ti H H Ti H H Ti H H Ti H H Ti H H Ti H H Ti H H Ti H H Ti H H Ti H H Ti H H Ti H H Ti H H Ti H H Ti H", "substrate_atoms": 140, "positions_from_the_learned_potential_A": [[0.01, 1.38, 6.5], [8.18, 10.06, 7.18], [4.1, 1.5, 6.56], [2.04, 1.48, 7.1], [6.16, 1.47, 7.1], [4.09, 4.59, 7.37], [2.06, 3.02, 8.21], [6.14, 3.01, 8.22], [5.6, 5.87, 8.5], [2.59, 5.87, 8.5], [6.25, 11.74, 8.29], [1.96, 11.76, 8.31], [6.77, 8.96, 8.48], [1.41, 8.96, 8.48], [8.19, 4.58, 9.84], [4.1, 7.16, 9.65], [8.19, 7.52, 9.58], [4.1, 3.99, 9.85], [6.12, 10.35, 9.86], [2.07, 10.35, 9.86], [6.19, 4.46, 9.88], [2.0, 4.46, 9.89], [4.1, 9.98, 9.98], [8.19, 1.55, 10.13], [4.09, 1.71, 10.2], [0.0, 10.82, 10.27], [6.3, 2.72, 11.12], [1.9, 2.72, 11.11], [2.41, 11.7, 11.43], [5.79, 11.7, 11.43], [2.29, 5.88, 11.37], [5.9, 5.88, 11.37], [1.7, 8.87, 11.39], [6.49, 8.87, 11.39], [0.0, 1.11, 12.51], [4.1, 10.35, 12.52], [0.0, 10.28, 12.56], [4.1, 1.86, 12.65], [2.05, 7.37, 12.75], [6.14, 7.37, 12.75], [2.05, 1.47, 12.85], [6.14, 1.47, 12.85], [4.1, 7.76, 12.95], [0.0, 4.38, 13.04], [4.1, 4.45, 13.08], [0.0, 7.01, 13.09], [1.79, 3.09, 14.09], [6.41, 3.09, 14.09], [5.75, 5.9, 14.27], [2.44, 5.9, 14.27], [5.96, 0.0, 14.27], [2.23, 0.0, 14.27], [6.41, 8.72, 14.45], [1.79, 8.72, 14.45], [0.0, 4.79, 15.45], [4.1, 7.35, 15.46], [0.0, 7.42, 15.5], [4.1, 4.04, 15.59], [6.14, 10.34, 15.69], [2.05, 10.34, 15.69], [6.14, 4.43, 15.79], [2.05, 4.43, 15.79], [4.1, 9.95, 15.89], [0.0, 1.52, 15.98], [4.1, 1.45, 16.02], [0.0, 10.69, 16.03], [6.41, 2.82, 17.03], [1.79, 2.82, 17.03], [2.44, 0.0, 17.21], [5.75, 0.0, 17.21], [2.23, 5.9, 17.21], [5.96, 5.9, 17.21], [1.79, 8.99, 17.39], [6.41, 8.99, 17.39], [0.0, 1.11, 18.39], [4.1, 10.35, 18.4], [0.0, 10.28, 18.44], [4.1, 1.86, 18.53], [2.05, 7.37, 18.63], [6.14, 7.37, 18.63], [2.05, 1.47, 18.73], [6.14, 1.47, 18.73], [4.1, 7.76, 18.83], [0.0, 4.38, 18.92], [4.1, 4.45, 18.96], [0.0, 7.01, 18.98], [1.79, 3.09, 19.97], [6.41, 3.09, 19.97], [5.75, 5.9, 20.15], [2.44, 5.9, 20.15], [5.96, 0.0, 20.15], [2.23, 0.0, 20.15], [6.41, 8.72, 20.33], [1.79, 8.72, 20.33], [0.0, 4.79, 21.33], [4.1, 7.35, 21.34], [0.0, 7.42, 21.38], [4.1, 4.04, 21.47], [6.14, 10.34, 21.57], [2.05, 10.34, 21.57], [6.14, 4.43, 21.67], [2.05, 4.43, 21.67], [4.1, 9.95, 21.77], [8.18, 1.48, 21.93], [4.1, 1.33, 21.78], [8.19, 10.6, 21.95], [6.52, 2.93, 23.06], [1.65, 2.94, 23.05], [2.39, 0.13, 22.96], [5.79, 0.1, 22.99], [2.31, 5.92, 23.06], [5.9, 5.94, 23.07], [1.95, 9.08, 23.34], [6.25, 9.09, 23.35], [8.18, 0.94, 24.22], [4.1, 10.09, 24.22], [0.0, 10.23, 24.3], [4.1, 1.83, 24.47], [2.0, 7.33, 24.56], [6.2, 7.34, 24.56], [2.09, 1.45, 24.56], [6.1, 1.43, 24.59], [4.11, 7.83, 24.73], [8.17, 4.29, 24.74], [4.12, 4.59, 24.69], [0.0, 7.2, 24.57], [1.41, 2.86, 25.9], [6.72, 2.88, 25.89], [5.64, 5.87, 25.89], [2.61, 5.86, 25.89], [6.11, 0.02, 26.18], [2.12, 11.79, 26.01], [6.24, 8.79, 26.33], [1.91, 8.69, 26.26], [4.11, 7.01, 27.06], [6.15, 10.32, 27.42], [2.02, 10.3, 27.25], [4.01, 10.04, 27.92], [8.15, 1.93, 27.23], [0.09, 10.7, 27.98], [8.15, 4.05, 38.3], [1.71, 4.41, 37.53], [6.48, 3.69, 37.0], [1.81, 4.44, 35.7], [6.58, 3.72, 35.1], [0.18, 4.08, 34.54], [6.69, 3.76, 33.22], [0.29, 4.09, 32.68], [2.08, 4.45, 32.07], [0.37, 4.12, 30.79], [8.1, 2.35, 30.27], [6.88, 3.73, 29.47], [2.19, 6.2, 38.3], [3.94, 6.55, 37.53], [0.53, 5.84, 37.0], [4.04, 6.58, 35.7], [0.62, 5.87, 35.1], [2.41, 6.22, 34.54], [0.74, 5.88, 33.22], [2.53, 6.25, 32.67], [4.31, 6.61, 32.06], [2.6, 6.24, 30.78], [2.15, 4.48, 30.23], [0.93, 5.89, 29.48], [2.93, 2.98, 38.3], [4.69, 3.33, 37.53], [1.27, 2.62, 37.0], [4.79, 3.36, 35.7], [1.37, 2.65, 35.1], [3.16, 3.0, 34.54], [1.47, 2.65, 33.22], [3.26, 3.02, 32.67], [5.05, 3.39, 32.07], [3.33, 3.06, 30.77], [2.86, 1.29, 30.26], [1.65, 2.7, 29.5], [5.17, 5.13, 38.3], [6.92, 5.48, 37.53], [3.51, 4.76, 37.0], [7.02, 5.51, 35.7], [3.6, 4.8, 35.1], [5.39, 5.15, 34.54], [3.71, 4.81, 33.22], [5.49, 5.18, 32.67], [7.29, 5.52, 32.07], [5.57, 5.2, 30.77], [5.11, 3.43, 30.23], [3.9, 4.85, 29.45], [7.4, 7.27, 38.3], [0.96, 7.63, 37.53], [5.74, 6.91, 37.0], [1.06, 7.66, 35.7], [5.84, 6.94, 35.1], [7.63, 7.3, 34.54], [5.92, 6.98, 33.23], [7.73, 7.31, 32.7], [1.33, 7.66, 32.08], [7.84, 7.23, 30.83], [7.37, 5.49, 30.23], [6.17, 6.94, 29.51], [1.44, 9.42, 38.3], [3.2, 9.77, 37.53], [7.97, 9.06, 37.0], [3.3, 9.8, 35.7], [8.07, 9.09, 35.1], [1.67, 9.44, 34.54], [0.02, 9.1, 33.23], [1.79, 9.48, 32.59], [3.56, 9.83, 31.96], [1.87, 9.51, 30.64], [1.42, 7.66, 30.26], [0.13, 8.92, 29.58], [4.42, 8.35, 38.3], [6.18, 8.7, 37.53], [2.76, 7.98, 37.0], [6.27, 8.73, 35.7], [2.86, 8.02, 35.1], [4.65, 8.37, 34.54], [2.94, 8.05, 33.22], [4.71, 8.42, 32.65], [6.52, 8.75, 32.19], [4.8, 8.43, 30.71], [4.38, 6.62, 30.21], [3.13, 7.98, 29.51], [6.66, 10.49, 38.3], [0.22, 10.85, 37.53], [5.0, 10.13, 37.0], [0.32, 10.88, 35.7], [5.09, 10.16, 35.1], [6.88, 10.52, 34.54], [5.2, 10.19, 33.22], [7.03, 10.54, 32.68], [0.58, 10.89, 31.97], [7.04, 10.52, 30.79], [6.65, 8.63, 30.38], [5.64, 10.22, 29.6], [0.7, 0.83, 38.3], [2.45, 1.19, 37.53], [7.23, 0.47, 37.0], [2.55, 1.22, 35.7], [7.32, 0.5, 35.1], [0.92, 0.86, 34.54], [7.44, 0.54, 33.24], [1.01, 0.86, 32.64], [2.81, 1.22, 32.08], [1.06, 0.86, 30.71], [0.54, 10.84, 29.94], [7.49, 0.62, 29.63], [3.68, 11.56, 38.3], [5.43, 0.12, 37.53], [2.02, 11.2, 37.0], [5.53, 0.14, 35.7], [2.11, 11.24, 35.1], [3.9, 11.59, 34.54], [2.2, 11.25, 33.22], [3.98, 11.58, 32.65], [5.78, 0.14, 32.2], [4.03, 11.61, 30.72], [3.67, 9.87, 29.89], [2.32, 11.33, 29.36], [5.91, 1.91, 38.3], [7.67, 2.26, 37.53], [4.25, 1.55, 37.0], [7.76, 2.29, 35.7], [4.35, 1.58, 35.1], [6.14, 1.93, 34.54], [4.44, 1.58, 33.22], [6.23, 1.96, 32.7], [8.03, 2.31, 32.1], [6.29, 2.05, 30.82], [5.84, 0.27, 30.4], [4.64, 1.63, 29.5]], "relaxed_positions_A": [[0.01, 1.38, 6.5], [8.18, 10.06, 7.18], [4.1, 1.5, 6.56], [2.04, 1.48, 7.1], [6.16, 1.47, 7.1], [4.09, 4.59, 7.37], [2.06, 3.02, 8.21], [6.14, 3.01, 8.22], [5.6, 5.87, 8.5], [2.59, 5.87, 8.5], [6.25, 11.74, 8.29], [1.96, 11.76, 8.31], [6.77, 8.96, 8.48], [1.41, 8.96, 8.48], [8.19, 4.58, 9.84], [4.1, 7.16, 9.65], [8.19, 7.52, 9.58], [4.1, 3.99, 9.85], [6.12, 10.35, 9.86], [2.07, 10.35, 9.86], [6.19, 4.46, 9.88], [2.0, 4.46, 9.89], [4.1, 9.98, 9.98], [8.19, 1.55, 10.13], [4.09, 1.71, 10.2], [0.0, 10.82, 10.27], [6.3, 2.72, 11.12], [1.9, 2.72, 11.11], [2.41, 11.7, 11.43], [5.79, 11.7, 11.43], [2.29, 5.88, 11.37], [5.9, 5.88, 11.37], [1.7, 8.87, 11.39], [6.49, 8.87, 11.39], [0.0, 1.11, 12.51], [4.1, 10.35, 12.52], [0.0, 10.28, 12.56], [4.1, 1.86, 12.65], [2.05, 7.37, 12.75], [6.14, 7.37, 12.75], [2.05, 1.47, 12.85], [6.14, 1.47, 12.85], [4.1, 7.76, 12.95], [0.0, 4.38, 13.04], [4.1, 4.45, 13.08], [0.0, 7.01, 13.09], [1.79, 3.09, 14.09], [6.41, 3.09, 14.09], [5.75, 5.9, 14.27], [2.44, 5.9, 14.27], [5.96, 0.0, 14.27], [2.23, 0.0, 14.27], [6.41, 8.72, 14.45], [1.79, 8.72, 14.45], [0.0, 4.79, 15.45], [4.1, 7.35, 15.46], [0.0, 7.42, 15.5], [4.1, 4.04, 15.59], [6.14, 10.34, 15.69], [2.05, 10.34, 15.69], [6.14, 4.43, 15.79], [2.05, 4.43, 15.79], [4.1, 9.95, 15.89], [0.0, 1.52, 15.98], [4.1, 1.45, 16.02], [0.0, 10.69, 16.03], [6.41, 2.82, 17.03], [1.79, 2.82, 17.03], [2.44, 0.0, 17.21], [5.75, 0.0, 17.21], [2.23, 5.9, 17.21], [5.96, 5.9, 17.21], [1.79, 8.99, 17.39], [6.41, 8.99, 17.39], [0.0, 1.11, 18.39], [4.1, 10.35, 18.4], [0.0, 10.28, 18.44], [4.1, 1.86, 18.53], [2.05, 7.37, 18.63], [6.14, 7.37, 18.63], [2.05, 1.47, 18.73], [6.14, 1.47, 18.73], [4.1, 7.76, 18.83], [0.0, 4.38, 18.92], [4.1, 4.45, 18.96], [0.0, 7.01, 18.98], [1.79, 3.09, 19.97], [6.41, 3.09, 19.97], [5.75, 5.9, 20.15], [2.44, 5.9, 20.15], [5.96, 0.0, 20.15], [2.23, 0.0, 20.15], [6.41, 8.72, 20.33], [1.79, 8.72, 20.33], [0.0, 4.79, 21.33], [4.1, 7.35, 21.34], [0.0, 7.42, 21.38], [4.1, 4.04, 21.47], [6.14, 10.34, 21.57], [2.05, 10.34, 21.57], [6.14, 4.43, 21.67], [2.05, 4.43, 21.67], [4.1, 9.95, 21.77], [8.19, 1.45, 21.94], [4.1, 1.35, 21.87], [8.19, 10.59, 21.94], [6.54, 2.95, 23.07], [1.64, 2.95, 23.06], [2.37, 0.13, 22.96], [5.82, 0.12, 22.98], [2.32, 5.92, 23.05], [5.9, 5.95, 23.04], [1.93, 9.09, 23.34], [6.26, 9.1, 23.35], [8.18, 0.94, 24.22], [4.1, 10.09, 24.23], [-0.0, 10.21, 24.3], [4.1, 1.82, 24.43], [2.01, 7.33, 24.57], [6.19, 7.34, 24.56], [2.07, 1.43, 24.6], [6.12, 1.41, 24.63], [4.11, 7.81, 24.64], [8.18, 4.27, 24.6], [4.11, 4.6, 24.67], [0.0, 7.23, 24.54], [1.43, 2.91, 25.88], [6.77, 2.89, 25.89], [5.63, 5.87, 25.88], [2.62, 5.86, 25.89], [6.04, -0.03, 26.13], [2.12, 11.78, 26.03], [6.2, 8.77, 26.31], [1.95, 8.65, 26.27], [4.11, 6.99, 27.1], [6.12, 10.32, 27.39], [1.98, 10.28, 27.26], [3.98, 10.07, 27.91], [8.22, 2.35, 27.41], [0.01, 10.63, 27.99], [8.04, 4.06, 38.32], [1.6, 4.41, 37.56], [6.37, 3.7, 37.02], [1.69, 4.44, 35.72], [6.47, 3.73, 35.12], [0.07, 4.08, 34.56], [6.65, 3.76, 33.25], [0.25, 4.1, 32.69], [2.06, 4.47, 32.07], [0.41, 4.12, 30.76], [8.16, 2.34, 30.17], [6.89, 3.79, 29.45], [2.08, 6.2, 38.32], [3.83, 6.56, 37.56], [0.41, 5.84, 37.02], [3.93, 6.59, 35.72], [0.51, 5.87, 35.12], [2.3, 6.23, 34.56], [0.7, 5.89, 33.25], [2.5, 6.26, 32.68], [4.28, 6.62, 32.05], [2.66, 6.27, 30.76], [2.21, 4.5, 30.22], [0.98, 5.92, 29.44], [2.82, 2.98, 38.32], [4.58, 3.34, 37.56], [1.16, 2.62, 37.02], [4.67, 3.37, 35.72], [1.25, 2.65, 35.12], [3.05, 3.01, 34.56], [1.42, 2.66, 33.25], [3.23, 3.04, 32.7], [5.02, 3.4, 32.09], [3.37, 3.07, 30.77], [2.9, 1.29, 30.28], [1.76, 2.7, 29.49], [5.06, 5.13, 38.32], [6.81, 5.48, 37.56], [3.39, 4.77, 37.02], [6.91, 5.51, 35.72], [3.49, 4.8, 35.12], [5.28, 5.15, 34.56], [3.67, 4.83, 33.25], [5.46, 5.19, 32.68], [7.27, 5.53, 32.08], [5.61, 5.21, 30.75], [5.17, 3.44, 30.25], [3.96, 4.84, 29.4], [7.29, 7.28, 38.32], [0.85, 7.63, 37.56], [5.63, 6.91, 37.02], [0.95, 7.66, 35.72], [5.72, 6.95, 35.12], [7.52, 7.3, 34.56], [5.89, 6.98, 33.26], [7.71, 7.32, 32.72], [1.32, 7.69, 32.09], [7.88, 7.27, 30.81], [7.43, 5.52, 30.24], [6.23, 6.96, 29.45], [1.33, 9.42, 38.32], [3.09, 9.78, 37.56], [7.86, 9.06, 37.02], [3.18, 9.81, 35.72], [7.96, 9.09, 35.12], [1.56, 9.45, 34.56], [-0.03, 9.11, 33.25], [1.75, 9.49, 32.62], [3.52, 9.84, 31.98], [1.88, 9.53, 30.67], [1.48, 7.69, 30.25], [0.17, 8.88, 29.53], [4.31, 8.35, 38.32], [6.07, 8.7, 37.56], [2.65, 7.99, 37.02], [6.16, 8.73, 35.72], [2.74, 8.02, 35.12], [4.54, 8.37, 34.56], [2.91, 8.06, 33.24], [4.69, 8.41, 32.67], [6.5, 8.75, 32.17], [4.82, 8.45, 30.72], [4.45, 6.66, 30.18], [3.17, 8.0, 29.48], [6.55, 10.49, 38.32], [0.11, 10.85, 37.56], [4.88, 10.13, 37.02], [0.2, 10.88, 35.72], [4.98, 10.17, 35.12], [6.77, 10.52, 34.56], [5.15, 10.19, 33.24], [6.99, 10.55, 32.71], [0.54, 10.9, 31.98], [7.04, 10.54, 30.8], [6.67, 8.66, 30.38], [5.64, 10.24, 29.54], [0.59, 0.84, 38.32], [2.34, 1.19, 37.56], [7.12, 0.48, 37.02], [2.44, 1.22, 35.72], [7.21, 0.51, 35.12], [0.81, 0.86, 34.56], [7.39, 0.54, 33.25], [0.97, 0.87, 32.65], [2.77, 1.23, 32.1], [1.08, 0.85, 30.71], [0.55, 10.82, 29.93], [7.5, 0.61, 29.56], [3.57, 11.57, 38.32], [5.32, 0.12, 37.56], [1.9, 11.21, 37.02], [5.42, 0.15, 35.72], [2.0, 11.24, 35.12], [3.79, 11.59, 34.56], [2.15, 11.26, 33.22], [3.95, 11.6, 32.69], [5.75, 0.16, 32.18], [4.04, 11.61, 30.72], [3.69, 9.88, 29.84], [2.32, 11.37, 29.32], [5.8, 1.91, 38.32], [7.56, 2.26, 37.56], [4.14, 1.55, 37.02], [7.65, 2.29, 35.72], [4.23, 1.58, 35.12], [6.03, 1.93, 34.56], [4.4, 1.59, 33.26], [6.21, 1.97, 32.7], [8.0, 2.32, 32.07], [6.34, 2.05, 30.79], [5.85, 0.27, 30.39], [4.66, 1.63, 29.47]], "largest_force_eV_per_A": 0.054}, "notes_on_the_results": {"warnings": ["PbZrO₃'s bare levels, and so the dipole, are those of its partly filled plane, and may be far from a real surface's. So may the line-up, where the crystals hardly bond."]}, "run_times": ["structure search with the learned potential PET-MAD and D3 (272 atoms): 931 s on 16 vCPUs (AMD EPYC).", "r²SCAN+rVV10 potentials and edges of a bulk crystal in our DFT code (40 atoms): 16 s on 16 vCPUs (Intel Xeon).", "HSE06 band edges of a bulk crystal in our DFT code (40 atoms): 50 s on 60 vCPUs (AMD EPYC).", "r²SCAN+rVV10 relaxation of a slab in our DFT code, 5 runs (132 to 272 atoms): 79 to 1,654 s each on 16 vCPUs (Intel Xeon).", "r²SCAN+rVV10 single point of a slab in our DFT code, 2 runs (272 atoms): 287 to 375 s each on 60 vCPUs (Intel Xeon).", "r²SCAN+rVV10 single point of a slab in our DFT code, 3 runs (132 to 140 atoms): 117 to 274 s each on 16 vCPUs (Intel Xeon)."]}